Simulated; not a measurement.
{"formula": "K2ScF5", "space_group": "C2/m", "property": "Bader charges", "method": {"name": "r²SCAN, with Bader's analysis of the density", "program": "our DFT code", "known_error": "In our tests on over 100 crystals, our DFT code's and VASP's mean charges of an element differed by 0.01 e in the median, and by about 0.3 e at most, in perchlorates, where our DFT code's match a calculation with all the electrons."}, "notes": ["A Bader charge is not an oxidation state: in a salt it's usually smaller, and in an alloy it also counts how the atoms share the space.", "Our own script averages the atoms' charges, and gives any maximum of the density on a bond between two like atoms of a non-metal or metalloid to those atoms.", "The remaining notes are on the crystal's structure and ground state.", "The gap of a halide in r²SCAN is typically 25 to 35% too narrow, by our tests."], "structure": {"cell": {"a": 13.201, "b": 5.881, "c": 7.407, "beta": 119}, "sites": [["K", "4i", 0.0246, 0, 0.7516], ["K", "4i", 0.334, 0, 0.7332], ["Sc", "4i", 0.3146, 0, 0.2274], ["F", "4e", 0.25, 0.25, 0], ["F", "4i", 0.1523, 0, 0.186], ["F", "4i", 0.4477, 0, 0.1712], ["F", "8j", 0.1351, 0.2535, 0.5674]], "relaxed_in": "r²SCAN", "starting_structure": "a guess, made by putting other elements into another crystal's structure, and relaxing or resizing it with learned potentials"}, "values": {"mean_charges_e": {"K": 0.9, "Sc": 2.22, "F": -0.81}, "mean_basin_volumes_Å3": {"K": 19.0, "Sc": 8.1, "F": 15.9}}, "ground_state": {"method": "r²SCAN", "program": "our DFT code", "energy_above_hull_meV_per_atom": 0, "magnetic_order": "none"}, "run_times": {"this_property": ["Our DFT code, r²SCAN single point with Bader charges (16 atoms, 180 k-points): 9 s on 16 vCPUs (Intel Xeon)."]}}